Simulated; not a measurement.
{"series": "Zn clusters on bare RuAl(110)", "what_changes": "the number of atoms", "about": "These values are gathered from the members' own records, and the series may have further members that aren't given here. A pair of members is compared in the methods that have both. The methods disagree on it if two put it in opposite orders, each by more than any stated margin, and it's otherwise too close to tell if one is within that margin. Signs are counted likewise. A percentage is null where the mean size is within the margin. Agreement between methods doesn't show that they're right.", "quantities": [{"quantity": "heaped less flat, for the whole cluster (positive if flat is lower), in eV", "methods_and_checks": ["Slab DFT in our DFT code, on the lowest flat and heaped clusters that a search with learned potentials and DFT found. Each semilocal method relaxed those, and any hybrid's or VASP's values are single points. A positive binding is a gain. One that breaks or much stretches a bond of the slab counts as reacted, and is used only where no other was found, or where most clusters react. A cluster is heaped if an atom sits on top of others, or stands over 1.2 Å above one and clearly further from the slab, so an upright one counts. Any other is called flat, and can be tilted, puckered or even three-dimensional. Either may be a saddle. This method missed our own marks against measurements. In r²SCAN+rVV10, dimers' binding on metals had a median error of 47% (0.09 eV; always guessing the measured median gives 34%), too strong in 6 of 14, with the right sign in 10 of 11 changes over 0.1 eV. Lone atoms' binding, nearly all on metals, had a median error of 26% (0.53 eV; always guessing the measured median gives 15%), too strong in 21 of 26, with the right sign in 48 of 62 changes over 0.1 eV. Whether the flat cluster of six is the lower gave the observed wetting in 50 of 59 pairs, and wrongly said 'wets' in 9 and 'does not wet' in 0, while guessing that metals alone are wetted gets 50. No nitride, silica or passivated face was among these. The search can miss a form's lowest cluster, and the slab, its mesh or a sheet's cell can be too small. A search of twice the effort from another seed, on 25 random pairs whose surface mostly stays intact, ended over 0.1 eV lower for 8 of 129 structures and as much higher for 1 (by at most 1.2 eV, or 11% of that one's binding against free atoms). It found 6 forms that the first hadn't, and missed 3. With a denser mesh (and a metal one layer thicker) or a wider sheet, the binding per atom of 12 clusters of four against free atoms moved by at most 0.09 eV (2%). Heaped less flat moved by at most 0.11 eV (10% of its mean size), but for one case whose new search missed the lowest heap, by 2.0 eV."], "members": [{"member": "2 atoms", "note": "Its own record lists doubts.", "PBEsol": 1.61, "r²SCAN+rVV10": 1.66, "RPBE": 1.07}, {"member": "3 atoms", "note": "Its own record lists doubts.", "PBEsol": 1.48, "r²SCAN+rVV10": 1.54, "RPBE": 1.05}, {"member": "4 atoms", "note": "Its own record lists doubts.", "PBEsol": 1.04, "r²SCAN+rVV10": 1.13, "RPBE": 0.6}, {"member": "5 atoms", "note": "Its own record lists doubts.", "PBEsol": 1.33, "r²SCAN+rVV10": 1.32, "RPBE": 1.18}, {"member": "6 atoms", "note": "Its own record lists doubts.", "PBEsol": 1.78, "r²SCAN+rVV10": 1.95, "RPBE": 1.56}], "agreement": {"margin": 0.05, "all methods": {"on_each_member's_sign": {"agree": 5, "disagree": 0}, "on_each_pair's_order": {"agree": 7, "disagree": 2, "too_close_to_tell": 1}}, "r²SCAN+rVV10 against PBEsol": {"on_each_member's_sign": {"agree": 5, "disagree": 0}, "on_each_pair's_order": {"agree": 10, "disagree": 0}, "mean_difference": 0.072, "mean_absolute_difference_as_percent_of_the_mean_size": 5.2, "mean_absolute_difference_in_changes_between_members_as_percent_of_their_mean_size": 22.7}, "RPBE against PBEsol": {"on_each_member's_sign": {"agree": 5, "disagree": 0}, "on_each_pair's_order": {"agree": 7, "disagree": 2, "too_close_to_tell": 1}, "mean_difference": -0.356, "mean_absolute_difference_as_percent_of_the_mean_size": 24.6, "mean_absolute_difference_in_changes_between_members_as_percent_of_their_mean_size": 56.8}}}, {"quantity": "binding of the last atom, against a lone adatom, in eV", "methods_and_checks": ["Slab DFT in our DFT code, on the lowest flat and heaped clusters that a search with learned potentials and DFT found. Each semilocal method relaxed those, and any hybrid's or VASP's values are single points. A positive binding is a gain. One that breaks or much stretches a bond of the slab counts as reacted, and is used only where no other was found, or where most clusters react. A cluster is heaped if an atom sits on top of others, or stands over 1.2 Å above one and clearly further from the slab, so an upright one counts. Any other is called flat, and can be tilted, puckered or even three-dimensional. Either may be a saddle. This method missed our own marks against measurements. In r²SCAN+rVV10, dimers' binding on metals had a median error of 47% (0.09 eV; always guessing the measured median gives 34%), too strong in 6 of 14, with the right sign in 10 of 11 changes over 0.1 eV. Lone atoms' binding, nearly all on metals, had a median error of 26% (0.53 eV; always guessing the measured median gives 15%), too strong in 21 of 26, with the right sign in 48 of 62 changes over 0.1 eV. Whether the flat cluster of six is the lower gave the observed wetting in 50 of 59 pairs, and wrongly said 'wets' in 9 and 'does not wet' in 0, while guessing that metals alone are wetted gets 50. No nitride, silica or passivated face was among these. The search can miss a form's lowest cluster, and the slab, its mesh or a sheet's cell can be too small. A search of twice the effort from another seed, on 25 random pairs whose surface mostly stays intact, ended over 0.1 eV lower for 8 of 129 structures and as much higher for 1 (by at most 1.2 eV, or 11% of that one's binding against free atoms). It found 6 forms that the first hadn't, and missed 3. With a denser mesh (and a metal one layer thicker) or a wider sheet, the binding per atom of 12 clusters of four against free atoms moved by at most 0.09 eV (2%). Heaped less flat moved by at most 0.11 eV (10% of its mean size), but for one case whose new search missed the lowest heap, by 2.0 eV."], "members": [{"member": "2 atoms", "note": "Its own record lists doubts.", "PBEsol": 0.22, "r²SCAN+rVV10": 0.26, "RPBE": 0.17}, {"member": "3 atoms", "note": "Its own record lists doubts.", "PBEsol": 0.26, "r²SCAN+rVV10": 0.32, "RPBE": 0.21}, {"member": "4 atoms", "note": "Its own record lists doubts.", "PBEsol": -0.19, "r²SCAN+rVV10": -0.11, "RPBE": -0.27}, {"member": "5 atoms", "note": "Its own record lists doubts.", "PBEsol": 0.31, "r²SCAN+rVV10": 0.38, "RPBE": 0.26}, {"member": "6 atoms", "note": "Its own record lists doubts.", "PBEsol": 0.25, "r²SCAN+rVV10": 0.33, "RPBE": 0.2}], "agreement": {"margin": 0.05, "all methods": {"on_each_member's_sign": {"agree": 5, "disagree": 0}, "on_each_pair's_order": {"agree": 5, "disagree": 0, "too_close_to_tell": 5}}, "r²SCAN+rVV10 against PBEsol": {"on_each_member's_sign": {"agree": 5, "disagree": 0}, "on_each_pair's_order": {"agree": 5, "disagree": 0, "too_close_to_tell": 5}, "mean_difference": 0.066, "mean_absolute_difference_as_percent_of_the_mean_size": 26.8, "mean_absolute_difference_in_changes_between_members_as_percent_of_their_mean_size": 9.6}, "RPBE against PBEsol": {"on_each_member's_sign": {"agree": 5, "disagree": 0}, "on_each_pair's_order": {"agree": 6, "disagree": 0, "too_close_to_tell": 4}, "mean_difference": -0.056, "mean_absolute_difference_as_percent_of_the_mean_size": 22.8, "mean_absolute_difference_in_changes_between_members_as_percent_of_their_mean_size": 5.8}}}, {"quantity": "energy per atom over the bulk metal, in eV", "methods_and_checks": ["Slab DFT in our DFT code, on the lowest flat and heaped clusters that a search with learned potentials and DFT found. Each semilocal method relaxed those, and any hybrid's or VASP's values are single points. A positive binding is a gain. One that breaks or much stretches a bond of the slab counts as reacted, and is used only where no other was found, or where most clusters react. A cluster is heaped if an atom sits on top of others, or stands over 1.2 Å above one and clearly further from the slab, so an upright one counts. Any other is called flat, and can be tilted, puckered or even three-dimensional. Either may be a saddle. This method missed our own marks against measurements. In r²SCAN+rVV10, dimers' binding on metals had a median error of 47% (0.09 eV; always guessing the measured median gives 34%), too strong in 6 of 14, with the right sign in 10 of 11 changes over 0.1 eV. Lone atoms' binding, nearly all on metals, had a median error of 26% (0.53 eV; always guessing the measured median gives 15%), too strong in 21 of 26, with the right sign in 48 of 62 changes over 0.1 eV. Whether the flat cluster of six is the lower gave the observed wetting in 50 of 59 pairs, and wrongly said 'wets' in 9 and 'does not wet' in 0, while guessing that metals alone are wetted gets 50. No nitride, silica or passivated face was among these. The search can miss a form's lowest cluster, and the slab, its mesh or a sheet's cell can be too small. A search of twice the effort from another seed, on 25 random pairs whose surface mostly stays intact, ended over 0.1 eV lower for 8 of 129 structures and as much higher for 1 (by at most 1.2 eV, or 11% of that one's binding against free atoms). It found 6 forms that the first hadn't, and missed 3. With a denser mesh (and a metal one layer thicker) or a wider sheet, the binding per atom of 12 clusters of four against free atoms moved by at most 0.09 eV (2%). Heaped less flat moved by at most 0.11 eV (10% of its mean size), but for one case whose new search missed the lowest heap, by 2.0 eV."], "members": [{"member": "2 atoms", "note": "Its own record lists doubts.", "PBEsol": -0.47, "r²SCAN+rVV10": -0.43, "RPBE": -0.52}, {"member": "3 atoms", "note": "Its own record lists doubts.", "PBEsol": -0.52, "r²SCAN+rVV10": -0.5, "RPBE": -0.56}, {"member": "4 atoms", "note": "Its own record lists doubts.", "PBEsol": -0.43, "r²SCAN+rVV10": -0.42, "RPBE": -0.46}, {"member": "5 atoms", "note": "Its own record lists doubts.", "PBEsol": -0.48, "r²SCAN+rVV10": -0.48, "RPBE": -0.51}, {"member": "6 atoms", "note": "Its own record lists doubts.", "PBEsol": -0.5, "r²SCAN+rVV10": -0.5, "RPBE": -0.53}], "agreement": {"margin": 0.04, "all methods": {"on_each_member's_sign": {"agree": 5, "disagree": 0}, "on_each_pair's_order": {"agree": 3, "disagree": 0, "too_close_to_tell": 7}}, "r²SCAN+rVV10 against PBEsol": {"on_each_member's_sign": {"agree": 5, "disagree": 0}, "on_each_pair's_order": {"agree": 4, "disagree": 0, "too_close_to_tell": 6}, "mean_difference": 0.014, "mean_absolute_difference_as_percent_of_the_mean_size": 2.9, "mean_absolute_difference_in_changes_between_members_as_percent_of_their_mean_size": 47.6}, "RPBE against PBEsol": {"on_each_member's_sign": {"agree": 5, "disagree": 0}, "on_each_pair's_order": {"agree": 3, "disagree": 0, "too_close_to_tell": 7}, "mean_difference": -0.036, "mean_absolute_difference_as_percent_of_the_mean_size": 7.5, "mean_absolute_difference_in_changes_between_members_as_percent_of_their_mean_size": 23.8}}}]}